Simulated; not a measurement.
{"formula": "VNiSb2", "space_group": "Pnma", "property": "orbital make-up of the electronic states", "method": {"name": "r²SCAN, with Löwdin's projections of the states", "program": "our DFT code", "known_error": "In our tests on 61 crystals, our DFT code and VASP agreed within 0.05 eV on a centre and 1 point on a share nine times in ten, but another choice of orbitals often changes a share by 10 to 60% of itself, and typically moves a centre by 0.1 eV, or by 0.3 for an early metal's d and 0.7 for a metal's p."}, "notes": ["Our DFT code projects the states on free atoms' orbitals, made orthogonal by Löwdin's method, and our own script averages over energy, so counts and shares are approximate.", "A shell's centre is the mean energy of the middle 80% of its filled states, over all its element's atoms, and its marks are the means around their 10% and 90% points. Its count includes its share of the bonds, so a formally empty shell has one too.", "Energies are from the Fermi level, and states are counted down to −12 eV, or −17 for V 3d, Sb 5s and Sb 5p. A shell may have gaps between its marks, so its centre is a mean and needn't be a level. Weight in a distant band can pull a mark far out, and the centre too.", "Densities of states are of both spins, and are converged to about 5%, except beside narrow peaks and in dips. Those at the Fermi level are averaged over about 0.1 eV, so beside a steep edge they take in its tail.", "The rest of the states lies in shells that aren't named, such as most elements' outer s, or in no orbital, as between the atoms. Most metals' empty p shells aren't projected on, so their neighbours' counts and shares take in part of that weight.", "These states are calculated without spin–orbit coupling, which would split Sb 5p.", "The remaining notes are on the crystal's structure and ground state.", "r²SCAN can give a metal moments that are too large, or that the real one lacks, and can choose the wrong order."], "values": {"filled_shells": {"V 3d": {"electrons_per_atom": 4.0, "centre_eV": -1.59, "lower_mark_eV": -4.3, "upper_mark_eV": -0.4}, "Ni 3d": {"electrons_per_atom": 9.0, "centre_eV": -2.14, "lower_mark_eV": -3.6, "upper_mark_eV": -1.0}, "Sb 5s": {"electrons_per_atom": 1.7, "centre_eV": -9.94, "lower_mark_eV": -12.0, "upper_mark_eV": -5.2}, "Sb 5p": {"electrons_per_atom": 3.5, "centre_eV": -3.82, "lower_mark_eV": -7.1, "upper_mark_eV": -1.2}}, "states_at_the_fermi_level_per_eV_per_atom": 0.43, "mean_states_per_eV_per_atom_in_ranges_from_the_fermi_level": {"−1.5 to 0 eV": 0.87, "−0.3 to 0 eV": 0.47, "0 to 0.3 eV": 0.48, "0 to 1.5 eV": 0.59}, "shares_at_the_fermi_level_percent": {"V 3d": 48, "Sb 5p": 25, "Ni 3d": 20, "Sb 5s": 4, "the rest": 4}, "states_at_the_fermi_level_per_eV_per_atom_of_its_element": {"V 3d": 0.83, "Ni 3d": 0.34, "Sb 5s": 0.031, "Sb 5p": 0.21}}, "structure": {"cell": {"a": 5.6, "b": 3.936, "c": 13.301}, "sites": [["V", "4c", -0.0025, 0.25, 0.1648], ["Ni", "4c", 0.0178, 0.25, 0.3934], ["Sb", "4c", 0.1638, 0.25, 0.6964], ["Sb", "4c", 0.2234, 0.25, 0.9603]], "relaxed_in": "r²SCAN", "starting_structure": "a guess, made by putting other elements into a known structure and scaling its cell"}, "ground_state": {"method": "r²SCAN", "program": "our DFT code", "energy_above_hull_meV_per_atom": 153, "magnetic_order": "antiferromagnetic"}, "notes_on_the_results": {"notes": ["Within 1.5 eV of the Fermi level the density of states, per eV and atom and averaged over about 0.1 eV, is highest (1.14) at −0.65 eV. Within 1.5 eV of the Fermi level it is lowest (0.43) at the Fermi level."]}, "run_times": {"this_property": ["Our DFT code, r²SCAN single point with density of states (16 atoms, 189 k-points, 1,020-point k-mesh for the density of states, spin-polarised): 4.8 min on 16 vCPUs (Intel Xeon)."]}}